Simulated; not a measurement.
{"series": "Pairs of Ti on a site of Zr with a defect on a site of O in monoclinic ZrO2, at the charge +1", "what_changes": "the partner", "about": "These values are gathered from the members' own records, and the series may have further members that aren't given here. A pair of members is compared in the methods that have both. The methods disagree on it if two put it in opposite orders, each by more than any stated margin, and it's otherwise too close to tell if one is within that margin. Signs are counted likewise. A percentage is null where the mean size is within the margin. Agreement between methods doesn't show that they're right.", "quantities": [{"quantity": "the relaxation volume with the Fermi level tied to the conduction band's edge, in Å³", "methods_and_checks": ["Plane-wave PAW DFT, from supercells' stresses, with each method on its own lattice. Against measurements, and as a share of their mean size, HSE06 missed the volumes of 12 dopants in Si, Ge, GaAs and diamond by 20% on average, the pressure shifts of 16 levels in Si, Ge, GaAs and InP by 19%, and the traceless dipoles of 6 defects in Si and diamond by 26%, with every clear sign right. Most of those levels' shifts are largely the band's own. No other host was checked, and so no oxide or nitride."], "members": [{"member": "F on a site of O", "HSE06": -5.6, "DD-r²SCAN": -5.9, "r²SCAN": -5.8}, {"member": "a vacancy of O", "HSE06": -4.1, "DD-r²SCAN": -3.8, "r²SCAN": -4.9}], "agreement": {"margin": 0.7, "all methods": {"on_each_member's_sign": {"agree": 2, "disagree": 0}, "on_each_pair's_order": {"agree": 1, "disagree": 0}}, "DD-r²SCAN against HSE06": {"on_each_member's_sign": {"agree": 2, "disagree": 0}, "on_each_pair's_order": {"agree": 1, "disagree": 0}, "mean_difference": 0.0, "mean_absolute_difference_as_percent_of_the_mean_size": 6.2, "mean_absolute_difference_in_changes_between_members_as_percent_of_their_mean_size": 40.0}, "r²SCAN against HSE06": {"on_each_member's_sign": {"agree": 2, "disagree": 0}, "on_each_pair's_order": {"agree": 1, "disagree": 0}, "mean_difference": -0.5, "mean_absolute_difference_as_percent_of_the_mean_size": 10.3, "mean_absolute_difference_in_changes_between_members_as_percent_of_their_mean_size": 40.0}}}]}